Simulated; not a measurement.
{"film": "amorphous InGaZnO₄ of low density (5.53 g/cm³)", "defect": "an added O₂ molecule", "series": "O₂ molecules in amorphous InGaZnO₄ of low density (5.53 g/cm³), from site to site", "method": "Plane-wave PAW DFT in our DFT code, at the one k-point (¼, ¼, ¼) and at the film's own fixed lattice. r²SCAN found the structures, with the middle of a smooth cutoff at 330 eV in the searches and then at 540 eV. HSE06, DD-PBE0 and HISS are single points at those structures, at 510 eV. DD-PBE0 has 1/ε∞ = 0.292 of exact exchange, by the film's calculated ε∞, and HISS is a double range-separated hybrid. An even number of electrons was relaxed without spin, and then tested for a lower magnetic state in r²SCAN, but not in the hybrids. \"HSE06, relaxed\" is no single point, but has each structure converged again in HSE06. At each charge DFT relaxed starting structures about the site. Where a first round of those gave a form of the wanted sort, with an even number of electrons, a learned potential proposed more. The lowest form of that sort was taken, which needn't be the lowest in the cell. Where hops were searched, it then settled, step by step, into any lower minimum that it reaches with its charge kept, either over less than 0.2 eV or, if that minimum is no hop away, by a way no higher than its lowest hop. The film wasn't annealed about it. The two added O stay bonded: as a molecule at 0, a superoxide at −1 and a peroxide at −2. Unlike other even forms, the molecule was relaxed with spin, as a triplet, and has to keep at least 1.4 of its spin of 2 on its own atoms. Two separate added O may lie lower, and so may the charge −4, as two oxide ions. The first starts lay within about 3.5 Å of the chosen O, and were followed wherever they relaxed to. No dispersion correction was added, which would lower a molecule's energy in the film. Its turning and rattling are treated as harmonic vibrations, which is crude in a wide void. A hop moves the defect by over 1.5 Å, or changes which anions are bonded to each other. It keeps its charge all the way, and in r²SCAN has a barrier back of at least 0.15 eV. Ways on which the charge leaves for a band weren't aimed at, and don't count. A hop may only cross the void that it's in, and leaving that can take several times as much, so the lowest doesn't show how mobile it is. It starts beside its cell's widest void, so the barriers to leaving that are probably higher than those between narrower places. Only the triplet's moves to other voids were aimed at, and at most sites only to those in which the molecule has at least 1.6 of its spin. That shuts out narrow voids, and any where it shares its spin with the film's O. A way counts if it keeps 1.4 at every minimum, though it may have less at a saddle. Splitting, or bonding to the film's O as a singlet, may be easier. A hop's barrier is r²SCAN's highest saddle over the start, with no zero-point energy or correction for images. Where it has several, those within 0.1 eV of that one were tested too, and some lower ones, as where its prefactor is large. Its rate adds the waiting time over any of them that lengthens the wait by a quarter or more in some method. An untested one may still be the slowest. A rate is along that one way, and counts no time in any minimum but the start. A hop's end may fall further. A single hop may be undone, so these aren't the activation energies of diffusion. Climbing-image nudged elastic bands (NEBs) ran towards the likeliest neighbouring minima. A saddle was sought at each hump, and any that converged was relaxed down both sides, until saddles, or NEBs with no hump, joined the two ends, or a few rounds had run. The lowest hops found are given, with each sort of end in turn. Rates are from harmonic transition-state theory with quantum modes and no thermal expansion, times Skodje and Truhlar's tunnelling factor for a parabolic barrier. A prefactor is one saddle's rate divided by exp(−barrier/kT), so it includes the zero-point energy, which the barrier leaves out. Every method's rate has r²SCAN's prefactor, in which any other mode within 15 cm⁻¹ of zero counts as 15. The modes are the whole cell's, at the lower cutoff. Structures and charges are r²SCAN's. A way that was still unjoined after a few rounds of NEBs was dropped, unless those put it under every joined hop, in which case more were run. In, Ga and Zn count as bonded to O, F or N within 2.65, 2.35 and 2.5 Å, and to Cl within 0.35 more. Two anions are bonded within 2.1 Å, or 2.3 with Cl. A metal's count of O leaves out an added O₂. Its bond to O is broken or made if it passes that length by 0.15 Å on both sides.", "film's_making": "The film is modelled by 8 cubic, periodic and stoichiometric cells of 168 atoms, with no surface and no hydrogen of their own. A learned potential cooled each from a melt, at 10 K/ps from 1,900 to 700 K, in a swollen box that it then released, which left it less dense, with wider voids. r²SCAN relaxed the cells to zero pressure, though a cube keeps a shear stress of about 1 GPa, and aged them: it put a vacancy (neutral, and +2) or a proton at each O, or a hydride beside each metal atom, relaxed, undid that and relaxed again, and kept any form that was over 0.04 eV lower with no O–O or metal–metal bond. A wider search can still find lower ones. A sputtered or ALD film isn't made so, and its structure may differ.", "known_errors": "At 14 sites of seven such defects in two compositions, r²SCAN's search was repeated with about twice the starts and paths. Two, of F and Cl in an O's place, found lower starts and hadn't ended. Of the others' 14 lowest barriers, eight stayed within 0.05 eV, and six fell, by 3 to 23%, so a lower hop is often missed. Converged again in cells four times as large, in r²SCAN at the lower cutoff, 13 barriers moved by 0.06 eV (root mean square; 4% of their mean), and one of them by about 20%. Another, which moves 26 atoms, didn't converge there. At the same structures, 94 r²SCAN barriers, none of them O₂'s, differed in VASP by 0.05 eV (root mean square; 4% of their mean), and the oxide ion's by 9%. Against the RPA at the same structures, 131 barriers of F, Cl, N₂ and the oxide ion differed by 8% in r²SCAN, 4% in HSE06, 5% in DD-PBE0 and 14% in HISS (root mean squares, over their mean of 1.3 eV). These defects' prefactors weren't tested, and nor was the harmonic approximation.", "lab_check": "We know of no measured barrier or rate that is surely this defect's, so these values are unchecked.", "cell": {"atoms": "In24 Ga24 Zn24 O96", "side_Å": 12.94, "film's_density_g/cm³": 5.53}, "site": "cell 2, site 116, an O that was chosen beside its cell's widest void", "charges": [{"charge": "0", "start": {"it_is": "a triplet O₂ molecule", "bonds": ["O–O at 1.217 Å"], "its_anions": [{"atom": "O", "its_metals_(and_how_many_O_each_has)": "none", "Bader_charge_e": -0.07, "spin": 0.9}, {"atom": "O", "its_metals_(and_how_many_O_each_has)": "Zn at 2.38 Å (3 O)", "Bader_charge_e": -0.08, "spin": 0.87}]}, "other_charges'_lowest_forms,_with_electrons_at_the_conduction_edge": {"−1": {"away_Å": 0.2, "over_this_start,_with_that_move_but_no_barrier_eV": {"r²SCAN": -0.28, "HSE06": -0.56, "DD-PBE0": -1.03, "HISS": -1.0, "HSE06, relaxed": -0.57}}, "−2": {"away_Å": 5.6, "over_this_start,_with_that_move_but_no_barrier_eV": {"r²SCAN": -0.31, "HSE06": -0.73, "DD-PBE0": -1.65, "HISS": -1.54, "HSE06, relaxed": -0.78}}}, "search": "12 relaxations at neighbouring places, 9 NEBs and 4 saddles, some of which may be the same", "hops": [{"hop": "O₂ moves to another place", "its_move_Å": 4.21, "saddles_on_the_way": 1, "film's_change": {"furthest_move": "O by 4.27 Å", "move_over_0.5_Å": "4 O and 2 Zn", "bonds_broken": "1 Zn–O", "bonds_made": "2 Ga–O and 1 Zn–O"}, "saddle": {"its_unstable_mode_moves_most": "O", "bonds": ["O–O at 1.227 Å"], "its_anions": [{"atom": "O", "its_metals_(and_how_many_O_each_has)": "Zn at 2.31 Å (3 O)", "Bader_charge_e": -0.12, "spin": 0.85}, {"atom": "O", "its_metals_(and_how_many_O_each_has)": "Zn at 2.46 Å (3 O)", "Bader_charge_e": -0.05, "spin": 0.92}], "moving_O's_metals": "Zn at 2.46 Å (3 O)", "atoms_within_3.5_Å_of_the_moving_O_xyz": "O 0.00 0.00 0.00; O 0.79 -0.93 0.13; Zn -0.11 -0.98 2.26; O 1.49 2.03 -0.43; O -1.26 0.56 -2.24; O -1.39 -1.90 1.21; Ga -0.20 -0.92 -2.59; O 1.59 -0.71 -2.15; O 1.15 0.36 2.56; Zn -0.72 2.36 -1.40; O -1.54 2.49 0.33; Ga 2.26 0.99 -1.78; Zn -0.82 -2.93 -0.21; O -0.78 -2.66 -2.09", "imaginary_wavenumber_cm⁻¹": 47}, "end": {"it_is": "a triplet O₂ molecule", "bonds": ["O–O at 1.220 Å"], "its_anions": [{"atom": "O", "its_metals_(and_how_many_O_each_has)": "Zn at 2.29 Å (3 O)", "Bader_charge_e": -0.11, "spin": 0.83}, {"atom": "O", "its_metals_(and_how_many_O_each_has)": "Zn at 2.26 Å (3 O)", "Bader_charge_e": -0.06, "spin": 0.9}]}, "end_over_the_start_eV": {"r²SCAN": 0.88, "HSE06": 0.91, "DD-PBE0": 0.92, "HISS": 0.97, "HSE06, relaxed": 0.92}, "barrier_eV": {"r²SCAN": 1.17, "HSE06": 1.18, "DD-PBE0": 1.18, "HISS": 1.22, "HSE06, relaxed": 1.19}, "barrier's_range_across_methods": {"eV": 0.05, "percent_of_their_mean": 4}, "zero-point_change_eV": 0.02, "rates": {"100 °C": {"prefactor_THz": 0.63, "log10_of_the_rate_per_second": {"r²SCAN": -4.0, "HSE06": -4.1, "DD-PBE0": -4.1, "HISS": -4.7, "HSE06, relaxed": -4.3}, "range_in_decades": 0.6}, "250 °C": {"prefactor_THz": 0.67, "log10_of_the_rate_per_second": {"r²SCAN": 0.5, "HSE06": 0.5, "DD-PBE0": 0.5, "HISS": 0.1, "HSE06, relaxed": 0.4}, "range_in_decades": 0.4}, "400 °C": {"prefactor_THz": 0.69, "log10_of_the_rate_per_second": {"r²SCAN": 3.1, "HSE06": 3.0, "DD-PBE0": 3.0, "HISS": 2.7, "HSE06, relaxed": 2.9}, "range_in_decades": 0.3}}}], "notes": ["In r²SCAN, HSE06, DD-PBE0, HISS and relaxed HSE06, another charge's lowest form lies under the top of every hop that was found, so it may sooner change its charge in a film that has free electrons. Doing so in place may take more."]}], "note_on_the_runs": "A run of rough relaxations has up to four, with the time of all and the steps of the longest.", "run_times": ["rough r²SCAN relaxations of a search, in our DFT code, 3 runs (170 atoms): 1,169 to 1,485 s each on 8 vCPUs (AMD EPYC).", "rough r²SCAN bands, with their saddles and descents, in our DFT code, 9 runs (170 atoms): 256 to 7,418 s each on 8 vCPUs (AMD EPYC, Intel Xeon).", "r²SCAN saddle search and single point, in our DFT code (170 atoms): 3,304 s on 16 vCPUs (Intel Xeon).", "single points in HSE06, DD-PBE0, HISS, with the search for lower states, in our DFT code, 2 runs (170 atoms): 165 to 272 s each on one H100.", "HSE06 saddle search and single point, in our DFT code (170 atoms): 94 s on one H100.", "r²SCAN relaxation and single point, in our DFT code (170 atoms): 1,543 s on 16 vCPUs (Intel Xeon).", "HSE06 relaxation and single point, in our DFT code (170 atoms): 72 s on one H100.", "the whole cell's rough r²SCAN force constants, by finite differences, in our DFT code, 2 runs (170 atoms): 320 to 332 s each on one H100."]}